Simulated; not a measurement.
{"series": "Core-level shifts of the host's atoms around a guest on a site of O next to an interstitial F in monoclinic ZrO₂", "what_changes": "the guest and the charge, and with them at times the shape or the kind of site", "about": "These values are gathered from the members' own records, and the series may have further members that aren't given here. A pair of members is compared in the methods that have both. The methods disagree on it if two put it in opposite orders, each by more than any stated margin, and it's otherwise too close to tell if one is within that margin. Signs are counted likewise. A percentage is null where the mean size is within the margin. Agreement between methods doesn't show that they're right.", "quantities": [{"quantity": "the Zr 3d shift of the defect's own Zr, or else of the one whose bonds it changes most, or if our count of bonds finds none, of the one within 5.5 Å that has the largest initial-state shift, against its own site in the perfect crystal (or, if it's on none, the mean of the sites), in eV", "methods_and_checks": ["Each is a ΔSCF shift in VASP, with a whole core hole, on r²SCAN's structure in a cell of 144 sites, and is positive for a higher binding energy. A small v is a vacancy. This method missed its lab check: r²SCAN's shifts of hosts' atoms were a mean 56% off those measured for the same bonds at surfaces, at interfaces and in films, mostly too large at charged defects and too small at neutral ones, and its shifts of guests were 89% off. That of Si–H in silicon had the wrong sign, and no metal's line was checked."], "members": [{"member": "Cl_O–F_i(+2)", "note": "The Zr is on or near a site of its own, 2.4 Å from the nearest part of the defect, and has 6 O at 2.04 to 2.38 Å, 1 F at 2.38 Å and 1 Cl at 2.47 Å. The site of O that holds F is of kind 2 of 2, which has 3 Zr at 2.05 to 2.16 Å in the perfect crystal.", "r²SCAN": 0.67, "HSE06": 0.73, "PBEsol": 0.62}, {"member": "Cl_O–F_i(0)", "note": "The Zr is on or near a site of its own, 2.2 Å from the nearest part of the defect, and has 6 O at 2.05 to 2.34 Å, 1 F at 2.35 Å and 1 Cl at 2.90 Å. The empty site of O is of kind 2 of 2, which has 3 Zr at 2.05 to 2.16 Å in the perfect crystal.", "r²SCAN": 0.34, "HSE06": 0.38, "PBEsol": 0.3}, {"member": "F_O–F_i(0)", "note": "The Zr is on or near a site of its own, 2.3 Å from the nearest part of the defect, and has 6 O at 2.05 to 2.33 Å and 2 F at 2.31 to 2.44 Å. The site of O that holds F is of kind 2 of 2, which has 3 Zr at 2.05 to 2.16 Å in the perfect crystal.", "r²SCAN": 0.53, "HSE06": 0.56, "PBEsol": 0.49}], "agreement": {"margin": 0.1, "all methods": {"on_each_member's_sign": {"agree": 3, "disagree": 0}, "on_each_pair's_order": {"agree": 3, "disagree": 0}}, "HSE06 against r²SCAN": {"on_each_member's_sign": {"agree": 3, "disagree": 0}, "on_each_pair's_order": {"agree": 3, "disagree": 0}, "mean_difference": 0.0433, "mean_absolute_difference_as_percent_of_the_mean_size": 8.4, "mean_absolute_difference_in_changes_between_members_as_percent_of_their_mean_size": 9.1}, "PBEsol against r²SCAN": {"on_each_member's_sign": {"agree": 3, "disagree": 0}, "on_each_pair's_order": {"agree": 3, "disagree": 0}, "mean_difference": -0.0433, "mean_absolute_difference_as_percent_of_the_mean_size": 8.4, "mean_absolute_difference_in_changes_between_members_as_percent_of_their_mean_size": 3.0}}}]}